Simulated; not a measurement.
{"property": "nucleation of a metal on a surface: a small cluster, flat against heaped", "metal": "Ru", "atoms": 2, "substrate": "TiN(111), with a full layer of O in the places of the next N, and H on one O in three", "series": ["Ru clusters on TiN(111), with a full layer of O in the places of the next N, and H on one O in three, by the number of atoms", "Clusters of 2 atoms on TiN(111), with a full layer of O in the places of the next N, and H on one O in three, by the metal", "Clusters of 2 Ru atoms, by the substrate"], "slab": "The slab was cut from the bulk crystal, with 7 atomic layers, of which 4 are Ti. The lowest 3 are held at the bulk's places. A held layer of O covers its back. Its cell has 112 atoms. The full, ordered layer is an idealised ending.", "method": "Plane-wave PAW DFT, with a dipole correction, a 3×3 k-mesh and 0.15 eV of Gaussian smearing, from which the energies are extrapolated to none. r²SCAN+rVV10 (cutoff 570 eV) chose the structures. RPBE (510 eV) and PBEsol (510 eV) relaxed those again wherever they give a value, with no wider search. All are on r²SCAN+rVV10's lattice. In the DFT code each final energy had a search for lower electronic states with collinear spins, which doesn't try every magnetic order. There is no spin–orbit, zero-point or thermal term, and no vibrations were calculated. The free atom is in each method's lowest state, which needn't be the real atom's.", "search": "The learned potentials PET-MAD-S v1.6.0 and PET-OMat-S v1.0.0 (with D3) and a third one relaxed 350 random, grown and altered starts, and any that split or came within 4.3 Å of its periodic image was dropped. r²SCAN+rVV10 at 450 eV on a 2×2 k-mesh shifted off Γ began to relax 19 of their low structures, and went on with 9, of which 4 had the full settings. A potential also chose some of the relaxations' steps, but every structure here ends on DFT's own forces (at most 0.06 eV/Å, or 0.08 in the other relaxed methods).", "definitions": "A cluster is heaped if an atom sits on top of others, or stands over 1.2 Å above one and clearly further from the slab, so an upright one counts. Any other is called flat, and can be tilted, puckered or even three-dimensional. Either may be a saddle. One under which a bond of the slab has parted counts apart, as reacted. Reactions, alloying and defects weren't searched for. But for their difference, the energies are of the lower of flat and heaped, and a positive binding is a gain.", "known_errors": "This method missed our own marks against measurements. In r²SCAN+rVV10, dimers' binding on metals had a median error of 47% (0.09 eV; always guessing the measured median gives 34%), too strong in 6 of 14, with the right sign in 10 of 11 changes over 0.1 eV. Lone atoms' binding, nearly all on metals, had a median error of 26% (0.53 eV; always guessing the measured median gives 15%), too strong in 21 of 26, with the right sign in 48 of 62 changes over 0.1 eV. Whether the flat cluster of six is the lower gave the observed wetting in 50 of 59 pairs, and wrongly said 'wets' in 9 and 'does not wet' in 0, while guessing that metals alone are wetted gets 50. No nitride, silica or passivated face was among these. A search of twice the effort from another seed, on 25 random pairs of this sort, ended over 0.1 eV lower for 8 of 129 structures and as much higher for 1 (by at most 1.2 eV, or 11% of that one's binding against free atoms). It found 6 forms that the first hadn't, and missed 3. With a denser mesh (and a metal one layer thicker) or a wider sheet, the binding per atom of 12 clusters of four against free atoms moved by at most 0.09 eV (2%). Heaped less flat moved by at most 0.11 eV (10% of its mean size), but for one case whose new search missed the lowest heap, by 2.0 eV.", "doubts": ["Some of these results are doubtful; see the notes after them."], "energies_eV": {"heaped less flat, for the whole cluster (positive if flat is lower)": {"r²SCAN+rVV10": 0.29, "RPBE": 0.04, "PBEsol": -0.12}, "binding per atom, against lone adatoms": {"r²SCAN+rVV10": 0.78, "RPBE": 1.02, "PBEsol": 0.48}, "binding of the last atom, against a lone adatom": {"r²SCAN+rVV10": 1.56, "RPBE": 2.05, "PBEsol": 0.97}, "energy per atom over the bulk metal": {"r²SCAN+rVV10": 4.18, "RPBE": 3.93, "PBEsol": 4.5}, "binding per atom, against free atoms": {"r²SCAN+rVV10": 2.49, "RPBE": 2.05, "PBEsol": 3.27}}, "agreement_on_the_sign": {"heaped less flat, for the whole cluster (positive if flat is lower)": "the methods disagree", "binding per atom, against lone adatoms": "all 3 methods agree"}, "reacted_over_the_lowest_intact_in_r²SCAN+rVV10_eV": -2.12, "structures_in_r²SCAN+rVV10": {"surface_cell_ang": [[10.35, 0.0], [-5.17, 8.96]], "flat": {"shape": "a line", "raised_atoms": 0, "distances_between_neighbours_ang": [2.17], "each_atom's_nearest_in_the_slab_ang": ["O 2.04", "O 2.05"], "heights_over_the_clean_slab's_highest_atom_but_H_ang": [1.96, 1.98], "largest_move_of_a_slab_atom_but_H_ang": 0.08, "bader_charge_e": 0.49, "atoms'_Hirshfeld_moments_muB": [2.3, 2.6], "moment_of_the_cell_muB": 5.1, "work_function_eV": 4.04, "binding_within_the_cluster_lifted_off_and_frozen_eV": 2.81, "binding_of_that_frozen_cluster_to_the_slab_eV": 2.16, "distance_to_its_periodic_image_ang": 8.5, "atoms_from_its_middle_ang": ["Ru -0.96 -0.51 -0.01", "Ru 0.96 0.51 0.01"], "nearest_slab_atoms_ang": ["O -1.30 -0.75 -2.01", "O 1.31 0.76 -2.00", "H 1.26 -2.10 -1.01", "H -1.22 2.15 -1.01"]}, "heaped": {"shape": "a line", "raised_atoms": 1, "distances_between_neighbours_ang": [2.1], "each_atom's_nearest_in_the_slab_ang": ["H 2.31", "O 2.06, O 2.06"], "heights_over_the_clean_slab's_highest_atom_but_H_ang": [2.95, 1.34], "largest_move_of_a_slab_atom_but_H_ang": 0.11, "bader_charge_e": 0.31, "atoms'_Hirshfeld_moments_muB": [1.9, 0.2], "moment_of_the_cell_muB": 2.1, "work_function_eV": 4.03, "binding_within_the_cluster_lifted_off_and_frozen_eV": 2.8, "binding_of_that_frozen_cluster_to_the_slab_eV": 1.88, "distance_to_its_periodic_image_ang": 9.1, "atoms_from_its_middle_ang": ["Ru -0.34 0.58 0.81", "Ru 0.34 -0.58 -0.81"], "nearest_slab_atoms_ang": ["O 1.70 0.13 -2.17", "O -0.96 -1.41 -2.17", "H -0.92 1.58 -1.19", "Ti -0.07 0.12 -3.26", "H 1.69 -2.94 -1.18", "O 1.65 -2.87 -2.14", "O -0.98 1.70 -2.19"]}, "reacted": {"shape": "a line", "distances_between_neighbours_ang": [2.15], "each_atom's_nearest_in_the_slab_ang": ["O 2.04, O 2.05", "H 1.57, H 1.58, O 2.16"], "heights_over_the_clean_slab's_highest_atom_but_H_ang": [1.25, 2.02], "slab_bonds_parted": {"H–O": 2}, "largest_move_of_a_slab_atom_but_H_ang": 0.13, "bader_charge_e": 1.14, "atoms'_Hirshfeld_moments_muB": [0.2, 0.8], "moment_of_the_cell_muB": 1.1, "work_function_eV": 4.41, "distance_to_its_periodic_image_ang": 8.4, "atoms_from_its_middle_ang": ["Ru 0.51 0.86 -0.38", "Ru -0.51 -0.86 0.38"], "nearest_slab_atoms_ang": ["H -1.17 -0.11 1.60", "H 0.31 -0.93 1.73", "O -0.77 1.80 -1.67", "O 1.97 0.22 -1.67", "O -0.76 -1.35 -1.70", "Ti 0.15 0.23 -2.77", "O 1.85 3.17 -1.75", "Ti 0.13 3.25 -2.75", "Ti 2.77 1.72 -2.75"]}}, "lone_adatom": {"binding_against_the_free_atom_eV": {"r²SCAN+rVV10": 1.71, "RPBE": 1.03, "PBEsol": 2.78}, "in_r²SCAN+rVV10": {"each_atom's_nearest_in_the_slab_ang": ["O 1.97, O 1.97"], "heights_over_the_clean_slab's_highest_atom_but_H_ang": [0.86], "largest_move_of_a_slab_atom_but_H_ang": 0.3, "bader_charge_e": 0.22, "atoms'_Hirshfeld_moments_muB": [1.1], "moment_of_the_cell_muB": 1.0, "work_function_eV": 3.27}}, "free_atom's_unpaired_electrons": {"r²SCAN+rVV10": 4.0, "RPBE": 4.0, "PBEsol": 4.0}, "bulk_metal_cohesive_energy_eV": {"r²SCAN+rVV10": 6.67, "RPBE": 5.98, "PBEsol": 7.77}, "clean_slab_in_r²SCAN+rVV10": {"work_function_eV": 3.55}, "notes_on_the_results": {"doubts": ["With 1 and 2 Ru a reacted structure lies lower in r²SCAN+rVV10, so the intact ones that the energies use are only metastable."]}, "run_times": ["relaxations with a learned potential, and not DFT, 6 runs (113 to 114 atoms): 1 to 10 s each on one shared H100.", "search for a cluster's structures on the learned potential PET-MAD-S v1.6.0, 2 runs (113 to 114 atoms): 520 to 1,518 s each on 8 vCPUs (AMD EPYC).", "search for a cluster's structures on the learned potential PET-OMat-S v1.0.0, 2 runs (113 to 114 atoms): 334 to 619 s each on 8 vCPUs (AMD EPYC).", "r²SCAN+rVV10 points of a first look at a cluster, in the DFT code, 10 runs (113 to 114 atoms): 113 to 646 s each on 16 vCPUs (AMD EPYC, Intel Xeon).", "r²SCAN+rVV10 points of a first look at a cluster (first steps chosen on PET-MAD-S v1.6.0, corrected to them), in the DFT code, 8 runs (113 to 114 atoms): 155 to 303 s each on 16 vCPUs (AMD EPYC, AMD EPYC 9755, Intel Xeon, Intel Xeon 6975P-C).", "r²SCAN+rVV10 points of a first look at a cluster (first steps chosen on PET-OMat-S v1.0.0, corrected to them), in the DFT code, 8 runs (113 to 114 atoms): 128 to 427 s each on 16 vCPUs (AMD EPYC, AMD EPYC 9755, Intel Xeon).", "r²SCAN+rVV10 points that relax a cluster (first steps chosen on PET-MAD-S v1.6.0, corrected to them), in the DFT code, 5 runs (113 to 114 atoms): 375 to 1,701 s each on 16 vCPUs (AMD EPYC, AMD EPYC 9755, Intel Xeon, Intel Xeon 6975P-C).", "r²SCAN+rVV10 points that relax a cluster (first steps chosen on PET-OMat-S v1.0.0, corrected to them), in the DFT code, 4 runs (113 to 114 atoms): 116 to 1,406 s each on 16 vCPUs (AMD EPYC, Intel Xeon).", "r²SCAN+rVV10 points that relax a cluster, in the DFT code (114 atoms): 504 s on 16 vCPUs (AMD EPYC 9755).", "r²SCAN+rVV10 points that relax a cluster, with the search for lower states (first steps chosen on PET-MAD-S v1.6.0, corrected to them), in the DFT code, 2 runs (114 atoms): 2,377 to 3,550 s each on 32 vCPUs (AMD EPYC 9755).", "r²SCAN+rVV10 points that relax a cluster, with the search for lower states, in the DFT code, 3 runs (113 to 114 atoms): 443 to 2,638 s each on 32 vCPUs (AMD EPYC, AMD EPYC 9755, Intel Xeon).", "RPBE points that relax a cluster, with the search for lower states (first steps chosen on PET-MAD-S v1.6.0, corrected to them), in the DFT code (114 atoms): 638 s on 32 vCPUs (Intel Xeon).", "PBEsol points that relax a cluster, with the search for lower states (first steps chosen on PET-MAD-S v1.6.0, corrected to them), in the DFT code (114 atoms): 1,547 s on 32 vCPUs (Intel Xeon).", "r²SCAN+rVV10 single points of a cluster lifted off its slab, with the search for lower states, in the DFT code, 2 runs (2 atoms): 152 to 240 s each on 8 vCPUs (AMD EPYC 9755).", "RPBE points that relax a cluster, with the search for lower states, in the DFT code (114 atoms): 695 s on 32 vCPUs (AMD EPYC 9755).", "PBEsol points that relax a cluster, with the search for lower states, in the DFT code (114 atoms): 792 s on 32 vCPUs (AMD EPYC 9755).", "r²SCAN+rVV10 relaxation of a clean slab (112 atoms): 1,338 s on 16 vCPUs (Intel Xeon).", "test of whether clusters break a slab's bonds, on the learned potential PET-MAD-S v1.6.0 (116 atoms): 237 s on 4 vCPUs (Intel Xeon).", "test of whether clusters break a slab's bonds, on the learned potential PET-OMat-S v1.0.0 (116 atoms): 174 s on 4 vCPUs (Intel Xeon).", "drawing of a cluster's random starts, 14 runs (113 to 118 atoms): 3 to 4 s each on 4 vCPUs (AMD EPYC, Intel Xeon).", "r²SCAN+rVV10 points that relax a cluster, with the search for lower states (first steps chosen on PET-OMat-S v1.0.0, corrected to them), in the DFT code, 2 runs (113 atoms): 663 to 3,275 s each on 32 vCPUs (AMD EPYC 9755, Intel Xeon).", "RPBE relaxation of a clean slab, 2 runs (112 atoms): 77 to 410 s each on 16 vCPUs (AMD EPYC, Intel Xeon 6975P-C).", "RPBE points that relax a cluster, with the search for lower states (first steps chosen on PET-OMat-S v1.0.0, corrected to them), in the DFT code (113 atoms): 554 s on 32 vCPUs (AMD EPYC 9755).", "PBEsol relaxation of a clean slab, 2 runs (112 atoms): 37 to 466 s each on 16 vCPUs (AMD EPYC, Intel Xeon).", "PBEsol points that relax a cluster, with the search for lower states (first steps chosen on PET-OMat-S v1.0.0, corrected to them), in the DFT code (113 atoms): 503 s on 32 vCPUs (AMD EPYC 9755).", "r²SCAN+rVV10 single point of a clean slab, with the search for lower states, in the DFT code (112 atoms): 1,748 s on 16 vCPUs (AMD EPYC 9755).", "r²SCAN+rVV10 states of a free atom in the DFT code (1 atoms): 60 s on 8 vCPUs (AMD EPYC).", "r²SCAN+rVV10 relaxation of a bulk metal in the DFT code (2 atoms): 21 s on 8 vCPUs (AMD EPYC).", "RPBE single point of a clean slab, with the search for lower states, in the DFT code (112 atoms): 424 s on 16 vCPUs (Intel Xeon).", "RPBE states of a free atom in the DFT code (1 atoms): 18 s on 8 vCPUs (AMD EPYC).", "RPBE relaxation of a bulk metal in the DFT code (2 atoms): 10 s on 8 vCPUs (AMD EPYC).", "PBEsol single point of a clean slab, with the search for lower states, in the DFT code (112 atoms): 384 s on 16 vCPUs (Intel Xeon).", "PBEsol states of a free atom in the DFT code (1 atoms): 14 s on 8 vCPUs (AMD EPYC).", "PBEsol relaxation of a bulk metal in the DFT code (2 atoms): 10 s on 8 vCPUs (AMD EPYC)."]}